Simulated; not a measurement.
{"formula": "Y2Ru3Si5", "space_group": "Ibam", "property": "plasma frequency and Fermi velocity", "method": {"name": "r²SCAN", "program": "The DFT code and BoltzTraP2 26.3.1", "known_error": "In our tests on 28 metals, its plasma frequencies missed the measured ones by 13% in the median and were mostly too high, most of all in the magnets Fe and FeSn, at 1.7 and 2.6 times the measured."}, "notes": ["BoltzTraP2 interpolated the bands from 6141 irreducible k-points. The sums over the Fermi surface are at 300 K, without spin–orbit coupling. The plasma frequency is Drude's, unscreened. All electrons are taken to have one mean free path λ, which isn't calculated. Correlations that make electrons heavier are left out."], "values": {"plasma_frequency_eV": 1.6, "rms_fermi_velocity_1e5_m_per_s": 3.41, "resistivity_times_mean_free_path_1e-16_ohm_m2": 70.0, "lowest_plasma_frequency_eV": 1.06, "highest_plasma_frequency_eV": 2.1, "resistivity_times_mean_free_path_along_best_axis_1e-16_ohm_m2": 45.1, "resistivity_times_mean_free_path_along_worst_axis_1e-16_ohm_m2": 126}, "structure": {"cell": {"a": 9.598, "b": 12.096, "c": 5.585}, "sites": [["Y", "8j", 0.2322, 0.3651, 0], ["Ru", "4a", 0, 0, 0.25], ["Ru", "8j", 0.0933, 0.6456, 0], ["Si", "4b", 0.5, 0, 0.25], ["Si", "8g", 0, 0.2085, 0.25], ["Si", "8j", 0.1675, 0.0963, 0]], "relaxed_in": "r²SCAN", "starting_structure": "a guess, made by putting other elements into another crystal's structure, and relaxing or resizing it with learned potentials"}, "ground_state": {"method": "r²SCAN", "program": "dft", "energy_above_hull_meV_per_atom": 8, "magnetic_order": "none"}, "notes_on_the_results": {"notes": ["The plasma frequency is 2.10 eV along c, 1.46 along a and 1.06 along b, with a root mean square of 1.60. On their own k-mesh, these sums have 0.14 states per eV and atom at the Fermi level.", "The resistivity times λ is 45.1 × 10⁻¹⁶ Ω m² along c, 78.0 along a and 126 along b, with a harmonic mean of 70.0.", "The remaining notes are on the crystal's structure and ground state.", "The crystal lies 8 meV per atom above another structure of this formula, one built by analogy with a form of Sm₂Ru₃Si₅, in space group P4/mnc."]}, "run_times": {"this_property": ["r²SCAN single point with band energies, 17 runs (20 atoms, 144 k-points): from 10 s (bands at 54 k-points) to 2.2 min (bands at 1,023 k-points) on 16 vCPUs, summing to 15 min.", "BoltzTraP2, band interpolation and Boltzmann transport, 5 runs (20 atoms): from 2 s (5 bands, 54 irreducible k-points) to 19 s (6 bands, 1,976 irreducible k-points) on 4 vCPUs (AMD EPYC), summing to 33 s.", "BoltzTraP2, band interpolation and Boltzmann transport (20 atoms, 6 bands, 6,141 irreducible k-points): 2.5 min on 32 vCPUs (AMD EPYC).", "Together these used 5.3 vCPU-hours."]}}